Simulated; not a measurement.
{"material": "Cu3Sn", "structure_type": "space group P6_3/mmc", "space_group": "P6_3/mmc (194)", "method": "Plane-wave PAW DFT, on a perfect, fully ordered crystal. r²SCAN, PBEsol and RPBE each relaxed it at 0 K within its space group, and searched its primitive cell for a lower electronic or magnetic state. Each keeps its own lattice. The main method is r²SCAN, whose lattice and moments any further method takes, with no such search. Spin–orbit coupling is left out unless it's named. The values are thermal means at 295 K over the interpolated bands' Fermi surface, of both spins. ρλ is the resistivity times the mean free path if every state has the same path, and at equal specularity and reflection a lower one usually means that walls and grain boundaries cost less. Its mean is that of the mean conductivity. The ballistic conductance is per area of the named plane. Sheets are counted in the double-zone scheme where the space group sticks bands together. A separate HSE06 run did search for a lower state, and the doubts give its result. These values have no lab check of their own.", "conventional_cell_by_method": {"r²SCAN": {"a_A": 5.5167, "c_A": 4.2626}, "PBEsol": {"a_A": 5.4878, "c_A": 4.2437}, "RPBE": {"a_A": 5.6582, "c_A": 4.3652}}, "primitive_cell_in_r²SCAN": {"vectors_A": [[5.5167, 0.0, 0.0], [-2.7584, 4.7776, 0.0], [0.0, 0.0, 4.2626]], "fractional_sites": [["Cu", 0.8447, 0.6894, 0.25], ["Cu", 0.3106, 0.1553, 0.25], ["Cu", 0.8447, 0.1553, 0.25], ["Cu", 0.1553, 0.3106, 0.75], ["Cu", 0.6894, 0.8447, 0.75], ["Cu", 0.1553, 0.8447, 0.75], ["Sn", 0.3333, 0.6667, 0.25], ["Sn", 0.6667, 0.3333, 0.75]]}, "by_method": {"r²SCAN": {"rho_lambda_1e-16_ohm_m2": {"along a": 9.86, "along c": 9.84, "mean": 9.85}, "ballistic_conductance_1e15_S_m2": {"(0001)": 0.718, "(10-10)": 0.743, "(11-20)": 0.763, "(10-11)": 0.772, "mean over all planes": 0.761}, "area_of_both_spins_per_A2": 31.0, "mean_speed_1e5_m_s": 10.9, "states_per_eV_and_atom": 0.25}, "PBEsol": {"rho_lambda_1e-16_ohm_m2": {"along a": 9.78, "along c": 9.71, "mean": 9.76}, "ballistic_conductance_1e15_S_m2": {"(0001)": 0.728, "(10-10)": 0.75, "(11-20)": 0.77, "(10-11)": 0.779, "mean over all planes": 0.768}, "area_of_both_spins_per_A2": 31.3, "mean_speed_1e5_m_s": 10.5, "states_per_eV_and_atom": 0.258}, "RPBE": {"rho_lambda_1e-16_ohm_m2": {"along a": 10.6, "along c": 10.3, "mean": 10.5}, "ballistic_conductance_1e15_S_m2": {"(0001)": 0.689, "(10-10)": 0.692, "(11-20)": 0.71, "(10-11)": 0.723, "mean over all planes": 0.712}, "area_of_both_spins_per_A2": 29.0, "mean_speed_1e5_m_s": 10.1, "states_per_eV_and_atom": 0.274}, "r²SCAN with spin–orbit coupling": {"rho_lambda_1e-16_ohm_m2": {"along a": 10.0, "along c": 9.88, "mean": 9.96}, "ballistic_conductance_1e15_S_m2": {"(0001)": 0.714, "(10-10)": 0.734, "(11-20)": 0.753, "(10-11)": 0.764, "mean over all planes": 0.753}, "area_of_both_spins_per_A2": 30.7, "mean_speed_1e5_m_s": 10.8, "states_per_eV_and_atom": 0.251}, "LAK": {"rho_lambda_1e-16_ohm_m2": {"along a": 9.81, "along c": 9.86, "mean": 9.82}, "ballistic_conductance_1e15_S_m2": {"(0001)": 0.712, "(10-10)": 0.746, "(11-20)": 0.767, "(10-11)": 0.774, "mean over all planes": 0.763}, "area_of_both_spins_per_A2": 31.1, "mean_speed_1e5_m_s": 10.9, "states_per_eV_and_atom": 0.251}, "TASK": {"rho_lambda_1e-16_ohm_m2": {"along a": 9.91, "along c": 9.86, "mean": 9.89}, "ballistic_conductance_1e15_S_m2": {"(0001)": 0.716, "(10-10)": 0.739, "(11-20)": 0.759, "(10-11)": 0.769, "mean over all planes": 0.758}, "area_of_both_spins_per_A2": 30.9, "mean_speed_1e5_m_s": 11.5, "states_per_eV_and_atom": 0.237}, "HSE06": {"rho_lambda_1e-16_ohm_m2": {"along a": 10.1, "along c": 9.84, "mean": 9.98}, "ballistic_conductance_1e15_S_m2": {"(0001)": 0.716, "(10-10)": 0.729, "(11-20)": 0.75, "(10-11)": 0.764, "mean over all planes": 0.751}, "area_of_both_spins_per_A2": 30.6, "mean_speed_1e5_m_s": 12.9, "states_per_eV_and_atom": 0.21}}, "mean_rho_lambda": {"range_across_methods_as_percent_of_their_mean": 7.8, "over_copper's_in_the_same_functional": {"r²SCAN": 1.5, "PBEsol": 1.5, "RPBE": 1.52, "r²SCAN with spin–orbit coupling": 1.51, "LAK": 1.49, "TASK": 1.51, "HSE06": 1.52}}, "sheets_in_r²SCAN_at_0_K_with_at_least_1_percent_of_the_area": [{"copies": 1, "form": "open", "percent_of_the_area": 75.0, "mean_speed_1e5_m_s": 10.7}, {"copies": 1, "form": "open", "percent_of_the_area": 20.0, "mean_speed_1e5_m_s": 11.7}, {"copies": 3, "form": "closed, around holes", "percent_of_the_area": 5.3, "mean_speed_1e5_m_s": 10.4}], "percent_of_the_projected_states_within_0.1_eV_of_the_Fermi_level_in_r²SCAN": {"Cu s": 13, "Cu p": 11, "Cu d": 29, "Sn s": 5, "Sn p": 41}, "notes_on_the_results": {"doubts": ["In HSE06 the program warned of a possible lower state, with a gap or unpaired spins, though true metals can get that warning too. A search of the primitive cell found none."]}, "run_times": ["r²SCAN relaxation of the crystal, with a search for lower electronic states, in the DFT code (8 atoms): 97 s on 32 vCPUs (AMD EPYC 9755).", "PBEsol relaxation of the crystal, with a search for lower electronic states, in the DFT code (8 atoms): 42 s on 32 vCPUs (Intel Xeon).", "RPBE relaxation of the crystal, with a search for lower electronic states, in the DFT code (8 atoms): 63 s on 32 vCPUs (AMD EPYC 9755).", "r²SCAN Fermi surface, in the DFT code (8 atoms): 39 s on 16 vCPUs (AMD EPYC 9755).", "PBEsol Fermi surface, in the DFT code (8 atoms): 29 s on 16 vCPUs (Intel Xeon).", "RPBE Fermi surface, in the DFT code (8 atoms): 17 s on 16 vCPUs (Intel Xeon 6975P-C).", "r²SCAN with spin–orbit coupling Fermi surface, in the DFT code (8 atoms): 60 s on 16 vCPUs (Intel Xeon 6975P-C).", "LAK Fermi surface, in the DFT code (8 atoms): 16 s on 16 vCPUs (AMD EPYC).", "TASK Fermi surface, in the DFT code (8 atoms): 40 s on 16 vCPUs (Intel Xeon).", "HSE06 Fermi surface, in the DFT code (8 atoms): 97 s on 16 vCPUs (Intel Xeon Platinum 8488C).", "HSE06 Fermi surface after a search for lower electronic states, in the DFT code (8 atoms): 199 s on 16 vCPUs (AMD EPYC)."]}